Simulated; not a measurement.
{"material": "C2/c GdNbO₄(010) on P4₂/mnm TiO₂(100)", "family": "junctions of semiconductors and insulators", "design": {"substrate": "TiO2", "film": "GdNbO4", "fit": 1}, "method": "One abrupt interface between two stoichiometric slabs in vacuum, at 0 K, with the film strained to the substrate. Indices are on the axes of each space group's standard setting. Each crystal was relaxed beforehand in r²SCAN+rVV10 in VASP. The learned potential PET-MAD ranked its faces and endings, and with D3 chose the arrangement, and but for magnetic metals and some other magnets set the film's thinning and inner displacements and each slab's far face, which DFT holds as they are. r²SCAN+rVV10 in our DFT code (PAW, 480 eV, dipole correction) relaxed up to 6 Å on each side of the interface, and the same atoms of each slab alone, for up to three pairs of endings. The values are those of the pair with the highest work of separation less the cost of its two cuts, which is the potential's less what the bare slabs gain in DFT. Band edges are those of the unstrained bulk crystals in HSE06, plus any spin–orbit shift from r²SCAN in VASP, lined up by the atoms' potentials in each slab's middle, and followed to the interface along any field there.", "check_against_measurements": {"summary": "The valence offsets were compared with published measurements on 103 pairs, whatever face was measured, and the conduction offsets on 40, many of them derived from measured gaps. They were 0.91 and 0.93 eV off (root mean square). Half of the valence offsets were within 0.38 eV, but 19 missed by over 1 eV, and the worst by 3.9 eV. Sorted afterwards, those with a face that is said to be made neutral by a partly filled plane, or with a warning of a field, did no better than predicting no change, and those with a gap of over 6 eV were about 1.2 eV off. The work and the dipole are unchecked. About a fifth of the library was added after this comparison: most of its magnets, ordered alloys and semimetals, every crystal of over 24 atoms, and those with Pr, Nd or a noble gas.", "properties": {"valence offset": {"bar": "missed, with a mean error in a change of 0.92 eV, against a bar of 0.35 and 1.76 for predicting no change", "least_change_taken_as_resolved": "0.95 eV"}, "conduction offset": {"bar": "missed, with a mean error in a change of 0.70 eV, against a bar of 0.35 and 1.42 for predicting no change", "least_change_taken_as_resolved": "0.95 eV"}}}, "known_limit": "Where our DFT code holds a lanthanide's 4f shell in the core, it uses pslibrary's PAW files with an added f projector. That projector was set by agreement with VASP, so a repeat in VASP isn't wholly independent.", "warnings": ["The 4f electrons of Gd are held in the core, as for a trivalent atom, by pslibrary's PAW files with an added f projector that was set by agreement with VASP.", "Nothing tests how far the two crystals would react in time, or whether this interface could be grown. Other faces, endings or oxygen contents can give very different values."], "substrate": {"formula": "TiO2", "space_group": "P4_2/mnm", "lattice_lengths_A": [4.587, 4.587, 2.957], "face": "(100)", "cells_in_the_ending": 1, "outer_planes_before_relaxing": "O, Ti at 0.9 Å, O at 1.8 Å, O at 2.3 Å", "on_the_relaxed_bare_face": "each element's outermost atom lies at a depth of 0.0 Å for O and 1.0 Å for Ti", "hse06_gap_eV": 3.37, "r2scan_rvv10_gap_without_spin_orbit_coupling_eV": 2.21, "spin_orbit_coupling_included": false, "bare_ionisation_energy_eV": 8.38, "bare_electron_affinity_eV": 5.0}, "film": {"formula": "GdNbO4", "space_group": "C2/c", "lattice_lengths_A": [7.089, 11.015, 5.095], "face": "(010)", "cells_in_the_ending": 1, "outer_planes_before_relaxing": "O₂, GdNb at 1.0 Å, O₂ at 2.0 Å, O₂ at 2.7 Å", "on_the_relaxed_bare_face": "each element's outermost atom lies at a depth of 0.0 Å for O, 1.0 Å for Gd and 1.1 Å for Nb", "note": "The lattice lengths are the unstrained crystal's, and the bare levels the strained film's.", "hse06_gap_eV": 5.19, "r2scan_rvv10_gap_without_spin_orbit_coupling_eV": 4.12, "spin_orbit_coupling_included": true, "bare_ionisation_energy_eV": 8.35, "bare_electron_affinity_eV": 3.16}, "fit": "2 cells of GdNbO₄(010) on 4 of TiO₂(100), with [101] along [01-1], in 54.3 Å² and 192 atoms; the film is strained by +2.7% and −2.3% in the plane and +0.1% along its normal", "values": {"valence_offset_eV": -0.5, "conduction_offset_eV": 1.31, "work_of_separation_J_per_m2": 0.68, "shortest_distance_across_A": 1.92, "interface_dipole_eV": -0.53, "alignment": "straddling (type I), with the lower conduction edge in TiO₂ and the higher valence edge in TiO₂"}, "standard_errors": {}, "definitions": {"valence_offset_eV": "The film's valence edge less the substrate's.", "conduction_offset_eV": "The film's conduction edge less the substrate's.", "work_of_separation_J_per_m2": "The energy to part the interface into two relaxed slabs, with the film still strained.", "shortest_distance_across_A": "The shortest distance between an atom of the substrate and one of the film.", "interface_dipole_eV": "How far joining raises the film's levels against the substrate's, from where a common vacuum level puts them."}, "search": ["the learned potential PET-MAD, with D3's dispersion, relaxed 32 placings, and has a work of separation of 0.68 J/m² for this one", "TiO₂ ends, before relaxing and in one cell of its face, in O, Ti at 0.9 Å, O at 1.8 Å, O at 2.3 Å", "GdNbO₄ ends, before relaxing and in one cell of its face, in O₂, GdNb at 1.0 Å, O₂ at 2.0 Å, O₂ at 2.7 Å", "the potential has no spin, and was given Y in place of Gd"], "other_endings": [], "bonding": "shortest distance across 1.92 Å (O–Ti, the film's atom first); contacts within 1.17 times their covalent radii and 0.7 Å of both atoms' shortest: O–Ti 3.7 per nm² at 1.92–1.97 Å, Gd–O 3.7 per nm² at 2.24–2.43 Å, Nb–O 3.7 per nm² at 2.39–2.40 Å", "structure": {"cell_A": [[2.957, 4.587, 0.0], [-8.872, 4.587, 0.0], [0.0, 0.0, 53.76]], "symbols": "O Ti O O Ti O O Ti O O Ti O O Ti O O Ti O O Ti O O Ti O O Ti O O Ti O O Ti O O Ti O O Ti O O Ti O O Ti O O Ti O O Ti O O Ti O O Ti O O Ti O O Ti O O Ti O O Ti O O Ti O O Ti O O Ti O O Ti O O Ti O O Ti O O Ti O O Ti O O Ti O O O Gd Nb O O O O Nb Gd O O O O Gd Nb O O O O Nb Gd O O O O Gd Nb O O O O Nb Gd O O O O Gd Nb O O O O Nb Gd O O O O Gd Nb O O O O Nb Gd O O O O Gd Nb O O O O Nb Gd O O O O Gd Nb O O O O Nb Gd O O O O Gd Nb O O O O Nb Gd O O", "substrate_atoms": 96, "positions_from_the_learned_potential_A": [[-5.92, 6.3, 6.86], [-4.44, 6.8, 7.83], [-5.91, 8.0, 8.62], [-4.44, 5.59, 9.2], [-5.92, 4.55, 10.08], [-4.44, 8.33, 10.97], [-5.91, 6.04, 11.48], [-4.44, 6.88, 12.39], [-5.91, 7.78, 13.29], [-4.44, 5.49, 13.78], [-5.91, 4.59, 14.68], [-4.44, 8.28, 15.58], [-5.91, 5.98, 16.08], [-4.44, 6.88, 16.98], [-5.91, 7.78, 17.87], [-4.44, 5.49, 18.37], [-5.91, 4.59, 19.27], [-4.43, 8.32, 20.14], [-5.95, 6.04, 20.67], [-4.44, 6.86, 21.58], [-5.89, 7.89, 22.44], [-4.42, 5.59, 22.84], [-5.91, 4.54, 23.75], [-7.26, 3.86, 24.78], [-2.96, 6.3, 6.86], [-1.48, 6.8, 7.83], [-5.91, 3.41, 8.62], [-1.48, 5.59, 9.2], [-2.97, 4.55, 10.08], [-4.44, 3.74, 10.97], [-2.96, 6.04, 11.48], [-1.48, 6.88, 12.39], [-5.91, 3.19, 13.29], [-1.48, 5.49, 13.78], [-2.96, 4.59, 14.68], [-4.44, 3.69, 15.58], [-2.96, 5.98, 16.08], [-1.48, 6.88, 16.98], [-5.91, 3.19, 17.87], [-1.48, 5.49, 18.37], [-2.96, 4.59, 19.27], [-4.43, 3.71, 20.16], [-2.92, 6.0, 20.67], [-1.46, 6.78, 21.57], [-5.87, 3.25, 22.45], [-1.47, 5.59, 23.15], [-2.86, 4.43, 23.73], [-4.34, 4.32, 24.84], [-0.0, 1.71, 6.86], [-7.4, 6.8, 7.83], [0.0, 3.41, 8.62], [-7.39, 5.59, 9.2], [-5.92, 9.14, 10.08], [1.48, 3.74, 10.97], [0.0, 1.45, 11.48], [1.48, 2.29, 12.39], [-0.0, 3.19, 13.29], [-7.39, 5.49, 13.78], [0.0, 0.0, 14.68], [1.48, 3.69, 15.58], [0.0, 1.4, 16.08], [1.48, 2.29, 16.98], [-0.0, 3.19, 17.87], [-7.39, 5.49, 18.37], [0.0, 0.0, 19.27], [1.46, 3.71, 20.17], [-0.01, 1.39, 20.72], [1.54, 2.4, 21.6], [-0.03, 3.23, 22.47], [-7.37, 5.65, 23.04], [0.01, 0.16, 23.84], [1.53, 3.56, 24.68], [-2.96, 1.71, 6.86], [-1.48, 2.21, 7.83], [-2.95, 3.41, 8.62], [-1.48, 1.0, 9.2], [-0.01, 4.55, 10.08], [-1.48, 3.74, 10.97], [0.0, 6.04, 11.48], [-1.48, 2.29, 12.39], [-2.96, 3.19, 13.29], [-1.48, 0.9, 13.78], [0.0, 4.59, 14.68], [-1.48, 3.69, 15.58], [0.0, 5.98, 16.08], [-1.48, 2.29, 16.98], [-2.96, 3.19, 17.87], [-1.48, 0.9, 18.37], [0.0, 4.59, 19.27], [-1.48, 3.67, 20.17], [-0.0, 5.94, 20.72], [-1.41, 2.29, 21.55], [-2.99, 3.23, 22.37], [-1.53, 1.0, 23.14], [0.05, 4.43, 24.07], [-1.61, 3.44, 24.65], [-2.49, 2.13, 46.9], [-3.18, 5.03, 46.9], [-3.58, 7.02, 45.91], [-2.84, 3.58, 45.85], [-4.55, 3.02, 45.06], [-1.14, 4.13, 45.06], [-3.38, 5.36, 44.22], [-6.75, 4.09, 44.22], [-5.06, 4.72, 43.49], [-1.36, 5.87, 43.19], [-5.71, 6.02, 42.35], [-4.41, 3.41, 42.35], [-2.96, 5.72, 41.46], [-7.16, 3.72, 41.46], [-2.84, 3.57, 40.58], [-3.58, 7.01, 40.29], [-5.25, 6.41, 39.51], [-4.87, 3.03, 39.51], [-2.65, 1.89, 38.78], [-3.03, 5.26, 38.78], [-1.36, 5.87, 38.01], [-5.06, 4.72, 37.71], [-4.94, 2.58, 36.84], [-0.74, 4.57, 36.84], [-2.22, 2.27, 35.94], [-3.46, 4.87, 35.94], [-3.58, 7.01, 35.07], [-2.84, 3.57, 34.77], [-4.51, 2.97, 34.0], [-1.17, 4.18, 34.0], [-3.39, 5.33, 33.27], [-6.73, 4.12, 33.27], [-5.06, 4.72, 32.5], [-1.36, 5.87, 32.2], [-5.68, 6.02, 31.33], [-4.44, 3.42, 31.33], [-2.97, 5.7, 30.49], [-4.3, 8.29, 30.38], [-2.82, 3.57, 29.61], [-3.74, 6.89, 29.29], [-5.32, 6.01, 28.65], [-4.95, 2.89, 28.6], [-2.62, 2.16, 27.78], [-3.05, 5.08, 27.8], [-1.36, 5.93, 27.18], [-5.13, 4.5, 26.91], [-2.21, 6.93, 26.0], [-0.29, 4.95, 25.92], [-6.93, 4.42, 46.9], [1.25, 2.73, 46.9], [0.85, 4.72, 45.91], [-7.28, 5.87, 45.85], [-0.11, 0.72, 45.06], [-5.57, 6.43, 45.06], [1.06, 3.06, 44.22], [-2.31, 1.79, 44.22], [-0.62, 2.43, 43.49], [-5.8, 8.16, 43.19], [-1.27, 3.73, 42.35], [0.03, 1.12, 42.35], [1.48, 3.42, 41.46], [-2.72, 1.43, 41.46], [-7.28, 5.87, 40.58], [0.86, 4.72, 40.29], [-0.82, 4.12, 39.51], [-0.43, 0.74, 39.51], [-7.09, 4.18, 38.78], [1.4, 2.97, 38.78], [-5.8, 8.16, 38.01], [-0.62, 2.43, 37.71], [-0.51, 0.28, 36.84], [-5.18, 6.86, 36.84], [-6.66, 4.57, 35.94], [0.97, 2.58, 35.94], [0.86, 4.72, 35.07], [-7.28, 5.86, 34.77], [-0.08, 0.67, 34.0], [-5.61, 6.47, 34.0], [1.05, 3.03, 33.27], [-2.29, 1.82, 33.27], [-0.62, 2.43, 32.5], [-5.8, 8.16, 32.2], [-1.25, 3.72, 31.33], [-0.0, 1.13, 31.33], [1.58, 3.45, 30.35], [-2.72, 1.42, 30.45], [-7.31, 5.87, 29.6], [1.0, 4.82, 29.24], [-0.71, 4.23, 28.51], [-0.4, 1.1, 28.54], [-7.28, 3.83, 27.64], [1.52, 3.25, 27.6], [-5.82, 8.08, 26.5], [-0.63, 2.65, 26.76], [-0.1, 0.78, 25.67], [-5.72, 6.38, 25.88]], "relaxed_positions_A": [[-5.92, 6.3, 6.86], [-4.44, 6.8, 7.83], [-5.91, 8.0, 8.62], [-4.44, 5.59, 9.2], [-5.92, 4.55, 10.08], [-4.44, 8.33, 10.97], [-5.91, 6.04, 11.48], [-4.44, 6.88, 12.39], [-5.91, 7.78, 13.29], [-4.44, 5.49, 13.78], [-5.91, 4.59, 14.68], [-4.44, 8.28, 15.58], [-5.91, 5.98, 16.08], [-4.44, 6.88, 16.98], [-5.91, 7.78, 17.87], [-4.44, 5.49, 18.37], [-5.91, 4.59, 19.27], [-4.43, 8.31, 20.14], [-5.95, 6.04, 20.66], [-4.45, 6.85, 21.55], [-5.88, 7.88, 22.45], [-4.4, 5.58, 22.83], [-5.9, 4.56, 23.72], [-7.22, 3.88, 24.79], [-2.96, 6.3, 6.86], [-1.48, 6.8, 7.83], [-5.91, 3.41, 8.62], [-1.48, 5.59, 9.2], [-2.97, 4.55, 10.08], [-4.44, 3.74, 10.97], [-2.96, 6.04, 11.48], [-1.48, 6.88, 12.39], [-5.91, 3.19, 13.29], [-1.48, 5.49, 13.78], [-2.96, 4.59, 14.68], [-4.44, 3.69, 15.58], [-2.96, 5.98, 16.08], [-1.48, 6.88, 16.98], [-5.91, 3.19, 17.87], [-1.48, 5.49, 18.37], [-2.96, 4.59, 19.27], [-4.43, 3.7, 20.16], [-2.91, 6.0, 20.66], [-1.46, 6.8, 21.58], [-5.88, 3.25, 22.44], [-1.44, 5.6, 23.14], [-2.86, 4.46, 23.73], [-4.34, 4.31, 24.82], [-0.0, 1.71, 6.86], [-7.4, 6.8, 7.83], [0.0, 3.41, 8.62], [-7.39, 5.59, 9.2], [-5.92, 9.14, 10.08], [1.48, 3.74, 10.97], [0.0, 1.45, 11.48], [1.48, 2.29, 12.39], [0.0, 3.19, 13.29], [-7.39, 5.49, 13.78], [0.0, 0.0, 14.68], [1.48, 3.69, 15.58], [0.0, 1.4, 16.08], [1.48, 2.29, 16.98], [0.0, 3.19, 17.87], [-7.39, 5.49, 18.37], [0.0, 0.0, 19.27], [1.47, 3.71, 20.17], [-0.0, 1.4, 20.72], [1.5, 2.39, 21.61], [-0.03, 3.24, 22.46], [-7.39, 5.63, 23.02], [0.02, 0.09, 23.84], [1.52, 3.54, 24.68], [-2.96, 1.71, 6.86], [-1.48, 2.21, 7.83], [-2.95, 3.41, 8.62], [-1.48, 1.0, 9.2], [-0.01, 4.55, 10.08], [-1.48, 3.74, 10.97], [0.0, 6.04, 11.48], [-1.48, 2.29, 12.39], [-2.96, 3.19, 13.29], [-1.48, 0.9, 13.78], [0.0, 4.59, 14.68], [-1.48, 3.69, 15.58], [0.0, 5.98, 16.08], [-1.48, 2.29, 16.98], [-2.96, 3.19, 17.87], [-1.48, 0.9, 18.37], [0.0, 4.59, 19.27], [-1.47, 3.67, 20.16], [0.01, 5.95, 20.72], [-1.42, 2.28, 21.57], [-2.98, 3.24, 22.37], [-1.5, 1.0, 23.15], [0.06, 4.47, 24.08], [-1.61, 3.46, 24.65], [-2.51, 2.13, 46.95], [-3.21, 5.03, 46.95], [-3.6, 7.02, 45.95], [-2.86, 3.58, 45.89], [-4.57, 3.02, 45.1], [-1.16, 4.13, 45.1], [-3.4, 5.36, 44.26], [-6.77, 4.09, 44.26], [-5.08, 4.72, 43.54], [-1.38, 5.87, 43.24], [-5.73, 6.02, 42.39], [-4.43, 3.41, 42.39], [-2.98, 5.72, 41.5], [-7.18, 3.72, 41.5], [-2.86, 3.57, 40.63], [-3.6, 7.01, 40.33], [-5.28, 6.41, 39.56], [-4.89, 3.03, 39.56], [-2.67, 1.89, 38.83], [-3.06, 5.26, 38.83], [-1.38, 5.87, 38.05], [-5.08, 4.72, 37.76], [-4.96, 2.58, 36.88], [-0.76, 4.57, 36.88], [-2.24, 2.27, 35.99], [-3.48, 4.87, 35.99], [-3.6, 7.01, 35.12], [-2.86, 3.57, 34.82], [-4.54, 2.97, 34.05], [-1.19, 4.18, 34.05], [-3.41, 5.33, 33.32], [-6.75, 4.12, 33.32], [-5.08, 4.72, 32.54], [-1.38, 5.87, 32.24], [-5.7, 6.02, 31.37], [-4.46, 3.42, 31.37], [-2.99, 5.72, 30.51], [-4.3, 8.28, 30.41], [-2.85, 3.58, 29.63], [-3.76, 6.9, 29.31], [-5.32, 6.04, 28.65], [-4.95, 2.87, 28.59], [-2.64, 2.15, 27.79], [-3.08, 5.08, 27.8], [-1.38, 5.93, 27.19], [-5.17, 4.5, 26.89], [-2.23, 6.89, 25.98], [-0.26, 4.98, 25.91], [-6.95, 4.42, 46.95], [1.23, 2.73, 46.95], [0.83, 4.72, 45.95], [-7.3, 5.87, 45.89], [-0.13, 0.72, 45.1], [-5.6, 6.43, 45.1], [1.04, 3.06, 44.26], [-2.33, 1.79, 44.26], [-0.65, 2.43, 43.54], [-5.82, 8.16, 43.24], [-1.3, 3.73, 42.39], [0.0, 1.12, 42.39], [1.45, 3.42, 41.5], [-2.74, 1.43, 41.5], [-7.3, 5.87, 40.63], [0.83, 4.72, 40.33], [-0.84, 4.12, 39.56], [-0.46, 0.74, 39.56], [-7.11, 4.18, 38.83], [1.38, 2.97, 38.83], [-5.82, 8.16, 38.05], [-0.65, 2.43, 37.76], [-0.53, 0.28, 36.88], [-5.2, 6.86, 36.88], [-6.68, 4.57, 35.99], [0.95, 2.58, 35.99], [0.83, 4.72, 35.12], [-7.3, 5.86, 34.82], [-0.1, 0.67, 34.05], [-5.63, 6.47, 34.05], [1.02, 3.03, 33.32], [-2.32, 1.82, 33.32], [-0.65, 2.43, 32.54], [-5.82, 8.16, 32.24], [-1.27, 3.72, 31.37], [-0.02, 1.13, 31.37], [1.54, 3.45, 30.38], [-2.73, 1.41, 30.47], [-7.34, 5.87, 29.6], [0.96, 4.81, 29.25], [-0.75, 4.23, 28.51], [-0.44, 1.05, 28.52], [-7.29, 3.85, 27.69], [1.49, 3.21, 27.63], [-5.84, 8.09, 26.55], [-0.66, 2.64, 26.73], [-0.1, 0.74, 25.7], [-5.7, 6.43, 25.86]], "largest_force_eV_per_A": 0.06}, "run_times": ["structure search with the learned potential PET-MAD and D3 (192 atoms): 469 s on 16 vCPUs (AMD EPYC).", "r²SCAN+rVV10 potentials and edges of a bulk crystal in our DFT code (6 atoms): 4 s on 16 vCPUs (AMD EPYC).", "HSE06 band edges of a bulk crystal in our DFT code (6 atoms): 6 s on 16 vCPUs (AMD EPYC).", "r²SCAN+rVV10 potentials and edges of a bulk crystal in our DFT code (12 atoms): 18 s on 16 vCPUs (AMD EPYC).", "HSE06 band edges of a bulk crystal in our DFT code (12 atoms): 48 s on 16 vCPUs (AMD EPYC).", "r²SCAN+rVV10 relaxation of a slab in our DFT code, 2 runs (96 to 192 atoms): 333 to 2,073 s each on 16 vCPUs (AMD EPYC).", "r²SCAN+rVV10 single point of a slab in our DFT code, 2 runs (96 to 192 atoms): 87 to 391 s each on 16 vCPUs (AMD EPYC).", "r²SCAN+rVV10 relaxation of a slab in our DFT code (96 atoms): 80 s on 16 vCPUs (AMD EPYC).", "r²SCAN+rVV10 single point of a slab in our DFT code (96 atoms): 31 s on 16 vCPUs (AMD EPYC)."]}